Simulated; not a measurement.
{"material": "I-42d SiO₂(101) on I4₁/amd ZrSiO₄(110)", "family": "junctions of semiconductors and insulators", "design": {"substrate": "ZrSiO4", "film": "SiO2 I-42d", "fit": 1}, "method": "One abrupt interface between two stoichiometric slabs in vacuum, at 0 K, with the film strained to the substrate. Indices are on the axes of each space group's standard setting. Each crystal was relaxed beforehand in r²SCAN+rVV10 in VASP. The learned potential PET-MAD ranked its faces and endings, and with D3 chose the arrangement, and but for magnetic metals and some other magnets set the film's thinning and inner displacements and each slab's far face, which DFT holds as they are. r²SCAN+rVV10 in our DFT code (PAW, 480 eV, dipole correction) relaxed up to 6 Å on each side of the interface, and the same atoms of each slab alone, for up to three pairs of endings. The values are those of the pair with the highest work of separation less the cost of its two cuts, which is the potential's less what the bare slabs gain in DFT. That pair's bare film is then compared, by its shape, with a table, made once beforehand, of the substrates that this library's calculations relaxed for the same cut of its face. Here the most like of them lies clearly above the lowest in a cell that tiles this one, of those with no more paired anions. So the film is also started from that lowest slab, strained to fit, and relaxed and run in the same way as the search's. It ends 0.63 J/m² lower, so the work of separation, the film's bare levels and the dipole are that film's. The field that carries the film's band edges to the interface in the joined cell is still fitted with the search's own film. Band edges are those of the unstrained bulk crystals in HSE06, plus any spin–orbit shift, lined up by the atoms' potentials in each slab's middle, and followed to the interface along any field there. The spin–orbit shifts of ZrSiO₄ are from r²SCAN in VASP.", "check_against_measurements": {"summary": "The valence offsets were compared with published measurements on 103 pairs, whatever face was measured, and the conduction offsets on 40, many of them derived from measured gaps. They were 0.91 and 0.93 eV off (root mean square). Half of the valence offsets were within 0.38 eV, but 19 missed by over 1 eV, and the worst by 3.9 eV. Sorted afterwards, those with a face that is said to be made neutral by a partly filled plane, or with a warning of a field, did no better than predicting no change, and those with a gap of over 6 eV were about 1.2 eV off. The work and the dipole are unchecked. About a fifth of the library was added after this comparison: most of its magnets, ordered alloys and semimetals, every crystal of over 24 atoms, and those with Pr, Nd or a noble gas.", "properties": {"valence offset": {"bar": "missed, with a mean error in a change of 0.92 eV, against a bar of 0.35 and 1.76 for predicting no change", "least_change_taken_as_resolved": "0.95 eV"}, "conduction offset": {"bar": "missed, with a mean error in a change of 0.70 eV, against a bar of 0.35 and 1.42 for predicting no change", "least_change_taken_as_resolved": "0.95 eV"}}}, "known_limit": "Our DFT code often warns that a k-mesh, which is shifted off Γ, lacks the crystal's symmetry. For 107 bulk crystals with that warning, the HSE06 gaps were within 0.1 eV of VASP's. Its effect on the slabs is untested.", "warnings": ["Nothing tests how far the two crystals would react in time, or whether this interface could be grown. Other faces, endings or oxygen contents can give very different values."], "caution": "Some of these results are doubtful; see the notes after them.", "substrate": {"formula": "ZrSiO4", "space_group": "I4_1/amd", "lattice_lengths_A": [6.605, 6.605, 5.99], "face": "(110)", "cells_in_the_ending": 1, "outer_planes_before_relaxing": "O₂, ZrSi at 0.9 Å, O₂ at 1.7 Å, O₂ at 2.3 Å", "on_the_relaxed_bare_face": "each element's outermost atom lies at a depth of 0.0 Å for O, 0.8 Å for Si and 1.0 Å for Zr", "hse06_gap_eV": 6.49, "r2scan_rvv10_gap_without_spin_orbit_coupling_eV": 5.27, "spin_orbit_coupling_included": true, "bare_ionisation_energy_eV": 9.27, "bare_electron_affinity_eV": 2.78}, "film": {"formula": "SiO2", "space_group": "I-42d", "lattice_lengths_A": [4.886, 4.886, 7.298], "face": "(101)", "cells_in_the_ending": 2, "outer_planes_before_relaxing": "O, O at 0.4 Å, Si₂O at 0.9 Å, O₂ at 2.5 Å", "on_the_relaxed_bare_face": "each element's outermost atom lies at a depth of 0.0 Å for O and 1.2 Å for Si", "note": "The lattice lengths are the unstrained crystal's, and the bare levels the strained film's.", "hse06_gap_eV": 7.83, "r2scan_rvv10_gap_without_spin_orbit_coupling_eV": 6.53, "spin_orbit_coupling_included": false, "bare_ionisation_energy_eV": 9.58, "bare_electron_affinity_eV": 1.76}, "fit": "4 cells of SiO₂(101) on 3 of ZrSiO₄(110), with [010] along [1-10], in 83.9 Å² and 264 atoms; the film is strained by +2.3% and −4.4% in the plane and −0.9% along its normal", "values": {"valence_offset_eV": -0.13, "conduction_offset_eV": 1.21, "work_of_separation_J_per_m2": 1.32, "shortest_distance_across_A": 1.66, "interface_dipole_eV": 0.19, "alignment": "between types I and II, as the two valence edges are nearly level"}, "standard_errors": {}, "definitions": {"valence_offset_eV": "The film's valence edge less the substrate's.", "conduction_offset_eV": "The film's conduction edge less the substrate's.", "work_of_separation_J_per_m2": "The energy to part the interface into two relaxed slabs, with the film still strained.", "shortest_distance_across_A": "The shortest distance between an atom of the substrate and one of the film.", "interface_dipole_eV": "How far joining raises the film's levels against the substrate's, from where a common vacuum level puts them."}, "search": ["the learned potential PET-MAD, with D3's dispersion, relaxed 32 placings of 2 pairs of endings, and has a work of separation of 1.89 J/m² for this one, against its own bare slabs", "ZrSiO₄ ends, before relaxing and in one cell of its face, in O₂, ZrSi at 0.9 Å, O₂ at 1.7 Å, O₂ at 2.3 Å", "SiO₂(101) is made neutral by a partly filled outer plane, and ends, before relaxing and in 2 cells of its face, in O, O at 0.4 Å, Si₂O at 0.9 Å, O₂ at 2.5 Å"], "other_endings": ["with SiO₂ ending in O, Si₂O₂ at 1.6 Å, O₂ at 2.0 Å, Si₂O₂ at 2.5 Å, the search's own cells rank 0.68 J/m² behind in the same DFT, and that pair was taken no further"], "bonding": "shortest distance across 1.66 Å (Si–O, the film's atom first); contacts within 1.17 times their covalent radii and 0.7 Å of both atoms' shortest: Si–O 4.8 per nm² at 1.66–1.99 Å, O–Zr 4.8 per nm² at 2.01–2.61 Å", "structure": {"cell_A": [[-7.864, 5.042, 0.0], [-0.918, -10.084, 0.0], [0.0, 0.0, 53.76]], "symbols": "O O Zr Si O O O O Zr Si O O O O Zr Si O O O O Zr Si O O O O Zr Si O O O O Zr Si O O O O Zr Si O O O O Zr Si O O O O Zr Si O O O O Zr Si O O O O Zr Si O O O O Zr Si O O O O Zr Si O O O O Zr Si O O O O Zr Si O O O O Zr Si O O O O Zr Si O O O O Zr Si O O O O Zr Si O O O O Zr Si O O O O Zr Si O O O O Zr Si O O O O Zr Si O O O O Zr Si O O O O O Si Si O O Si Si O O O O O O Si Si O O Si Si O O O O O O Si Si O O Si Si O O O O O O Si Si O O Si Si O O O O O O Si Si O O Si Si O O O O O O Si Si O O Si Si O O O O O O Si Si O O Si Si O O O O O O Si Si O O Si Si O O O O O O Si Si O O Si Si O O O O O O Si Si O O Si Si O O O", "substrate_atoms": 144, "positions_from_the_learned_potential_A": [[-6.9, 1.09, 7.1], [-4.18, -1.1, 7.09], [-2.78, -0.0, 8.13], [-4.39, -2.52, 7.89], [-8.06, 2.24, 8.83], [-3.05, -2.23, 8.84], [-1.91, -4.62, 9.53], [-1.33, -0.41, 9.54], [-1.62, -2.52, 10.36], [-5.55, 0.0, 10.39], [-3.37, -3.68, 11.25], [-7.72, 3.68, 11.24], [-2.63, -1.37, 11.84], [-0.6, -3.68, 11.84], [-4.39, -2.52, 12.71], [-2.77, -0.0, 12.71], [-4.08, -0.44, 13.57], [-7.02, 0.44, 13.57], [-0.31, -2.08, 14.18], [-2.92, -2.96, 14.18], [-5.55, -0.0, 15.04], [-1.62, -2.52, 15.04], [-1.76, -1.15, 15.9], [-1.47, -3.89, 15.9], [-6.56, 1.15, 16.52], [-4.54, -1.15, 16.52], [-0.46, -5.04, 17.38], [-4.39, -2.52, 17.38], [-8.01, 2.08, 18.24], [-3.09, -2.08, 18.24], [-1.93, -4.6, 18.85], [-1.3, -0.44, 18.85], [-1.62, -2.52, 19.71], [-5.55, -0.0, 19.71], [-3.37, -3.67, 20.56], [-7.74, 3.65, 20.53], [-2.6, -1.35, 21.21], [-0.64, -3.68, 21.23], [-4.31, -2.53, 22.01], [-2.7, 0.04, 22.05], [-3.99, -0.39, 22.94], [-7.09, 0.36, 23.01], [-0.29, -2.2, 23.55], [-2.88, -3.04, 23.56], [-3.44, -5.09, 24.28], [-1.59, -2.52, 24.48], [-1.76, -1.12, 25.2], [-1.23, -3.83, 25.44], [-2.27, -8.99, 7.1], [-6.5, 3.94, 7.09], [-6.01, -5.04, 8.13], [-6.71, 2.52, 7.89], [-3.43, -7.85, 8.83], [-5.36, 2.82, 8.84], [-4.23, 0.42, 9.53], [-4.56, -5.46, 9.54], [-4.85, -7.56, 10.36], [-0.0, 0.0, 10.39], [-5.68, 1.36, 11.25], [-3.09, -6.41, 11.24], [-5.87, -6.41, 11.84], [-2.91, 1.36, 11.84], [-6.71, 2.52, 12.71], [-6.01, -5.04, 12.71], [-7.31, -5.48, 13.57], [-1.47, 0.44, 13.57], [-3.55, -7.12, 14.18], [-5.24, 2.08, 14.18], [-7.86, 5.04, 15.04], [-3.93, 2.52, 15.04], [-5.0, -6.2, 15.9], [-3.79, 1.15, 15.9], [-1.93, -8.93, 16.52], [-6.85, 3.89, 16.52], [-2.77, -0.0, 17.38], [-6.71, 2.52, 17.38], [-3.38, -8.0, 18.24], [-5.4, 2.96, 18.24], [-4.24, 0.44, 18.85], [-4.54, -5.48, 18.85], [-3.93, 2.52, 19.71], [-7.86, 5.04, 19.71], [-5.7, 1.35, 20.6], [-3.1, -6.39, 20.61], [-5.89, -6.41, 21.15], [-2.91, 1.39, 21.2], [-6.77, 2.54, 22.05], [-6.11, -5.05, 22.0], [-7.43, -5.51, 22.79], [-1.41, 0.5, 22.88], [-3.68, -7.17, 23.8], [-5.31, 2.11, 23.53], [-5.47, 0.03, 24.22], [-4.14, 2.51, 24.62], [-5.23, -6.13, 25.43], [-4.28, 1.12, 25.45], [-4.59, -3.95, 7.1], [-1.87, -6.15, 7.09], [-0.46, -5.04, 8.13], [-2.08, -7.56, 7.89], [-5.74, -2.81, 8.83], [-0.73, -7.27, 8.84], [-7.46, -4.62, 9.53], [-6.88, -0.41, 9.54], [-7.17, -2.52, 10.36], [-3.23, -5.04, 10.39], [-1.05, -8.72, 11.25], [-5.41, -1.36, 11.24], [-8.18, -1.37, 11.84], [-6.15, -3.68, 11.84], [-2.08, -7.56, 12.71], [-8.32, -0.0, 12.71], [-1.76, -5.48, 13.57], [-4.7, -4.6, 13.57], [-5.86, -2.08, 14.18], [-8.47, -2.96, 14.18], [-3.23, -5.04, 15.04], [-7.16, -2.52, 15.04], [-7.31, -1.15, 15.9], [-7.02, -3.89, 15.9], [-4.24, -3.89, 16.52], [-2.22, -6.2, 16.52], [-6.01, -5.04, 17.38], [-2.08, -7.56, 17.38], [-5.7, -2.96, 18.24], [-0.77, -7.12, 18.24], [-7.48, -4.6, 18.85], [-6.85, -0.44, 18.85], [-7.16, -2.52, 19.71], [-3.23, -5.04, 19.71], [-1.06, -8.71, 20.57], [-5.37, -1.37, 20.57], [-8.22, -1.33, 21.16], [-6.15, -3.66, 21.17], [-2.04, -7.58, 22.11], [-0.52, -5.06, 22.09], [-1.83, -5.51, 22.96], [-4.78, -4.62, 22.87], [-5.73, -2.03, 23.42], [-8.31, -2.74, 23.42], [-0.06, -0.06, 24.56], [-6.95, -2.68, 24.27], [-6.69, -1.55, 25.54], [-6.77, -4.15, 24.84], [-2.74, -6.21, 46.67], [-5.19, -5.99, 45.39], [-7.48, -5.03, 44.43], [-3.52, -6.11, 45.37], [-6.41, -6.13, 44.42], [-3.12, -5.07, 44.12], [-2.16, 0.07, 43.8], [-3.12, 0.01, 42.45], [-3.64, -5.02, 42.63], [-0.77, -2.77, 42.65], [-5.32, -5.37, 42.68], [-3.27, -3.58, 41.95], [-6.82, 3.96, 41.73], [-2.5, -1.12, 41.53], [-3.05, -6.14, 41.61], [-2.0, -2.65, 41.57], [-2.55, -7.66, 41.48], [-1.43, -2.97, 40.08], [-5.83, -5.49, 40.08], [-6.35, -5.22, 38.57], [-1.96, -2.7, 38.57], [-7.94, -5.49, 38.57], [-3.55, -2.97, 38.57], [-1.61, -1.21, 38.07], [-2.07, -6.25, 38.07], [-5.67, -6.27, 37.56], [-1.28, -3.75, 37.56], [-0.4, -0.26, 37.56], [-0.86, -5.31, 37.56], [-7.8, 4.41, 36.06], [-4.32, -3.15, 36.06], [-4.85, -2.88, 34.55], [-0.46, -0.36, 34.55], [-2.51, -5.67, 34.55], [-2.05, -0.62, 34.55], [-4.96, -6.43, 34.04], [-0.57, -3.91, 34.04], [-4.17, -3.93, 33.54], [-7.64, 3.63, 33.54], [-3.75, -5.49, 33.54], [-7.22, 2.08, 33.54], [-3.28, -5.85, 32.03], [-2.82, -0.81, 32.03], [-3.31, -0.58, 30.5], [-3.87, -5.53, 30.57], [-0.97, -3.38, 30.5], [-5.44, -5.82, 30.54], [-3.52, -4.01, 30.13], [-6.88, 3.37, 29.9], [-2.58, -1.62, 29.49], [-3.16, -6.55, 29.56], [-2.25, -3.2, 29.54], [-2.81, -8.13, 29.52], [-1.87, -3.82, 28.08], [-6.06, -6.02, 27.93], [-6.37, -5.27, 26.45], [-2.22, -4.39, 26.64], [-3.65, -4.04, 25.99], [-2.23, -6.04, 26.39], [-1.63, -8.52, 25.58], [-6.67, -3.69, 46.67], [-1.26, -8.51, 45.39], [-3.55, -7.55, 44.43], [-7.45, -3.59, 45.37], [-2.48, -8.65, 44.42], [-7.05, -2.55, 44.12], [-6.09, 2.59, 43.8], [-7.05, 2.53, 42.45], [-7.57, -2.5, 42.63], [-4.7, -0.25, 42.65], [-1.38, -7.89, 42.68], [-7.21, -1.06, 41.95], [-2.89, 1.44, 41.73], [-6.43, 1.4, 41.53], [-6.98, -3.61, 41.61], [-5.93, -0.13, 41.57], [-6.49, -5.13, 41.48], [-5.37, -0.45, 40.08], [-1.89, -8.01, 40.08], [-2.42, -7.74, 38.57], [-5.89, -0.18, 38.57], [-4.01, -8.01, 38.57], [-7.48, -0.44, 38.57], [-5.54, 1.32, 38.07], [-6.0, -3.73, 38.07], [-1.74, -8.79, 37.56], [-5.21, -1.23, 37.56], [-4.33, 2.26, 37.56], [-4.79, -2.79, 37.56], [-3.87, 1.89, 36.06], [-8.26, -0.63, 36.06], [-0.92, -5.4, 34.55], [-4.39, 2.16, 34.55], [-6.44, -3.15, 34.55], [-5.98, 1.9, 34.55], [-1.03, -8.95, 34.04], [-4.5, -1.39, 34.04], [-8.1, -1.41, 33.54], [-3.71, 1.11, 33.54], [-7.68, -2.97, 33.54], [-3.29, -0.44, 33.54], [-7.21, -3.33, 32.03], [-6.76, 1.71, 32.03], [-7.24, 1.92, 30.49], [-7.79, -3.11, 30.53], [-4.89, -0.9, 30.48], [-1.52, -8.36, 30.46], [-7.39, -1.6, 30.13], [-3.04, 0.95, 30.04], [-6.56, 0.83, 29.51], [-7.14, -4.18, 29.53], [-6.17, -0.73, 29.54], [-6.61, -5.71, 29.41], [-5.82, -1.24, 28.02], [-2.63, -8.35, 27.93], [-1.73, -7.58, 26.84], [-6.64, -2.25, 27.09], [-8.18, -2.23, 27.56], [-6.06, -3.74, 27.08], [-6.9, 4.18, 26.1]], "relaxed_positions_A": [[-6.9, 1.09, 7.1], [-4.18, -1.1, 7.09], [-2.78, -0.0, 8.13], [-4.39, -2.52, 7.89], [-8.06, 2.24, 8.83], [-3.05, -2.23, 8.84], [-1.91, -4.62, 9.53], [-1.33, -0.41, 9.54], [-1.62, -2.52, 10.36], [-5.55, 0.0, 10.39], [-3.37, -3.68, 11.25], [-7.72, 3.68, 11.24], [-2.63, -1.37, 11.84], [-0.6, -3.68, 11.84], [-4.39, -2.52, 12.71], [-2.77, 0.0, 12.71], [-4.08, -0.44, 13.57], [-7.02, 0.44, 13.57], [-0.31, -2.08, 14.18], [-2.92, -2.96, 14.18], [-5.55, 0.0, 15.04], [-1.62, -2.52, 15.04], [-1.76, -1.15, 15.9], [-1.47, -3.89, 15.9], [-6.56, 1.15, 16.52], [-4.54, -1.15, 16.52], [-0.46, -5.04, 17.38], [-4.39, -2.52, 17.38], [-8.01, 2.08, 18.24], [-3.09, -2.08, 18.24], [-1.93, -4.6, 18.85], [-1.3, -0.44, 18.85], [-1.62, -2.52, 19.71], [-5.55, 0.0, 19.71], [-3.37, -3.67, 20.56], [-7.74, 3.65, 20.54], [-2.6, -1.35, 21.21], [-0.63, -3.69, 21.23], [-4.31, -2.52, 22.01], [-2.7, 0.04, 22.05], [-3.99, -0.4, 22.93], [-7.08, 0.36, 23.01], [-0.29, -2.2, 23.55], [-2.87, -3.05, 23.56], [-3.43, -5.09, 24.28], [-1.59, -2.52, 24.48], [-1.76, -1.12, 25.2], [-1.24, -3.84, 25.44], [-2.27, -8.99, 7.1], [-6.5, 3.94, 7.09], [-6.01, -5.04, 8.13], [-6.71, 2.52, 7.89], [-3.43, -7.85, 8.83], [-5.36, 2.82, 8.84], [-4.23, 0.42, 9.53], [-4.56, -5.46, 9.54], [-4.85, -7.56, 10.36], [-0.0, 0.0, 10.39], [-5.68, 1.36, 11.25], [-3.09, -6.41, 11.24], [-5.87, -6.41, 11.84], [-2.91, 1.36, 11.84], [-6.71, 2.52, 12.71], [-6.01, -5.04, 12.71], [-7.31, -5.48, 13.57], [-1.47, 0.44, 13.57], [-3.55, -7.12, 14.18], [-5.24, 2.08, 14.18], [-7.86, 5.04, 15.04], [-3.93, 2.52, 15.04], [-5.0, -6.2, 15.9], [-3.79, 1.15, 15.9], [-1.93, -8.93, 16.52], [-6.85, 3.89, 16.52], [-2.77, 0.0, 17.38], [-6.71, 2.52, 17.38], [-3.38, -8.0, 18.24], [-5.4, 2.96, 18.24], [-4.24, 0.44, 18.85], [-4.54, -5.48, 18.85], [-3.93, 2.52, 19.71], [-7.86, 5.04, 19.71], [-5.7, 1.35, 20.6], [-3.1, -6.39, 20.61], [-5.88, -6.41, 21.15], [-2.92, 1.39, 21.2], [-6.77, 2.55, 22.05], [-6.11, -5.05, 22.0], [-7.43, -5.51, 22.8], [-1.4, 0.5, 22.88], [-3.68, -7.16, 23.79], [-5.31, 2.11, 23.54], [-5.46, 0.02, 24.23], [-4.13, 2.52, 24.62], [-5.22, -6.13, 25.43], [-4.26, 1.12, 25.44], [-4.59, -3.95, 7.1], [-1.87, -6.15, 7.09], [-0.46, -5.04, 8.13], [-2.08, -7.56, 7.89], [-5.74, -2.81, 8.83], [-0.73, -7.27, 8.84], [-7.46, -4.62, 9.53], [-6.88, -0.41, 9.54], [-7.17, -2.52, 10.36], [-3.23, -5.04, 10.39], [-1.05, -8.72, 11.25], [-5.41, -1.36, 11.24], [-8.18, -1.37, 11.84], [-6.15, -3.68, 11.84], [-2.08, -7.56, 12.71], [-8.32, 0.0, 12.71], [-1.76, -5.48, 13.57], [-4.7, -4.6, 13.57], [-5.86, -2.08, 14.18], [-8.47, -2.96, 14.18], [-3.23, -5.04, 15.04], [-7.16, -2.52, 15.04], [-7.31, -1.15, 15.9], [-7.02, -3.89, 15.9], [-4.24, -3.89, 16.52], [-2.22, -6.2, 16.52], [-6.01, -5.04, 17.38], [-2.08, -7.56, 17.38], [-5.7, -2.96, 18.24], [-0.77, -7.12, 18.24], [-7.48, -4.6, 18.85], [-6.85, -0.44, 18.85], [-7.16, -2.52, 19.71], [-3.23, -5.04, 19.71], [-1.06, -8.71, 20.57], [-5.37, -1.37, 20.58], [-8.22, -1.33, 21.15], [-6.16, -3.66, 21.17], [-2.04, -7.58, 22.1], [-0.51, -5.06, 22.09], [-1.83, -5.51, 22.95], [-4.78, -4.62, 22.87], [-5.72, -2.03, 23.44], [-8.3, -2.74, 23.41], [-0.06, -0.06, 24.56], [-6.96, -2.68, 24.28], [-6.71, -1.56, 25.55], [-6.76, -4.15, 24.84], [-2.73, -6.21, 46.66], [-5.18, -5.99, 45.37], [-7.47, -5.03, 44.41], [-3.51, -6.11, 45.35], [-6.4, -6.13, 44.41], [-3.11, -5.07, 44.11], [-2.15, 0.07, 43.79], [-3.11, 0.01, 42.44], [-3.63, -5.02, 42.62], [-0.76, -2.77, 42.64], [-5.31, -5.37, 42.67], [-3.26, -3.58, 41.94], [-6.81, 3.96, 41.72], [-2.49, -1.13, 41.52], [-3.04, -6.14, 41.6], [-1.99, -2.65, 41.56], [-2.54, -7.66, 41.47], [-1.43, -2.97, 40.07], [-5.82, -5.49, 40.07], [-6.34, -5.22, 38.56], [-1.95, -2.7, 38.56], [-7.93, -5.49, 38.56], [-3.54, -2.97, 38.56], [-1.6, -1.21, 38.05], [-2.06, -6.25, 38.05], [-5.66, -6.27, 37.55], [-1.27, -3.75, 37.55], [-0.39, -0.27, 37.55], [-0.85, -5.31, 37.55], [-7.79, 4.41, 36.04], [-4.32, -3.15, 36.04], [-4.84, -2.88, 34.54], [-0.45, -0.36, 34.54], [-2.5, -5.67, 34.54], [-2.04, -0.63, 34.54], [-4.95, -6.43, 34.03], [-0.56, -3.91, 34.03], [-4.16, -3.93, 33.52], [-7.63, 3.63, 33.52], [-3.74, -5.49, 33.53], [-7.21, 2.07, 33.53], [-3.27, -5.85, 32.02], [-2.81, -0.81, 32.02], [-3.31, -0.58, 30.5], [-3.87, -5.53, 30.56], [-0.97, -3.37, 30.5], [-5.44, -5.82, 30.53], [-3.52, -4.01, 30.12], [-6.88, 3.38, 29.89], [-2.59, -1.62, 29.48], [-3.17, -6.55, 29.54], [-2.25, -3.2, 29.54], [-2.82, -8.13, 29.51], [-1.87, -3.82, 28.08], [-6.06, -6.01, 27.92], [-6.37, -5.26, 26.44], [-2.23, -4.4, 26.65], [-3.66, -4.05, 25.99], [-2.24, -6.05, 26.4], [-1.62, -8.51, 25.57], [-6.66, -3.69, 46.66], [-1.25, -8.51, 45.37], [-3.54, -7.55, 44.41], [-7.44, -3.59, 45.35], [-2.47, -8.65, 44.41], [-7.04, -2.55, 44.11], [-6.08, 2.59, 43.79], [-7.04, 2.53, 42.44], [-7.56, -2.5, 42.62], [-4.69, -0.25, 42.64], [-1.38, -7.89, 42.67], [-7.2, -1.06, 41.94], [-2.88, 1.44, 41.72], [-6.42, 1.4, 41.52], [-6.97, -3.62, 41.6], [-5.92, -0.13, 41.56], [-6.48, -5.14, 41.47], [-5.36, -0.45, 40.07], [-1.88, -8.01, 40.07], [-2.41, -7.75, 38.56], [-5.88, -0.18, 38.56], [-4.0, -8.01, 38.56], [-7.47, -0.45, 38.56], [-5.54, 1.31, 38.05], [-5.99, -3.73, 38.05], [-1.73, -8.8, 37.55], [-5.2, -1.23, 37.55], [-4.32, 2.26, 37.55], [-4.78, -2.79, 37.55], [-3.86, 1.89, 36.04], [-8.25, -0.63, 36.04], [-0.91, -5.4, 34.54], [-4.38, 2.16, 34.54], [-6.43, -3.15, 34.54], [-5.97, 1.9, 34.54], [-1.02, -8.95, 34.03], [-4.49, -1.39, 34.03], [-8.09, -1.41, 33.52], [-3.7, 1.11, 33.52], [-7.67, -2.97, 33.53], [-3.28, -0.45, 33.53], [-7.21, -3.33, 32.02], [-6.75, 1.71, 32.02], [-7.24, 1.92, 30.49], [-7.79, -3.11, 30.53], [-4.89, -0.9, 30.49], [-1.53, -8.36, 30.46], [-7.4, -1.6, 30.12], [-3.05, 0.95, 30.03], [-6.56, 0.83, 29.5], [-7.15, -4.18, 29.52], [-6.17, -0.73, 29.54], [-6.61, -5.71, 29.41], [-5.82, -1.24, 28.03], [-2.63, -8.37, 27.93], [-1.74, -7.58, 26.84], [-6.65, -2.25, 27.1], [-8.19, -2.23, 27.57], [-6.06, -3.73, 27.07], [-6.9, 4.17, 26.09]], "largest_force_eV_per_A": 0.032}, "notes_on_the_results": {"warnings": ["The slab of SiO₂ carries a field, by which its levels are put 0.14 eV higher at the interface than in its middle. The values are less sure for that.", "Alone, the slab of SiO₂ has states deep in its gap, as a face that isn't fully reconstructed does. Its bare levels, the dipole and the work may therefore be far from a real surface's, and so may the line-up where the crystals hardly bond.", "The joined cell has rearranged, moving an atom of O in SiO₂ by 2.1 Å, and another search could end elsewhere.", "Alone, the slab of SiO₂ has rearranged, moving an atom of O by 2.9 Å. Its bare levels are that slab's, and the work is measured against it.", "The joined cell is the search's own, and wasn't started again from the lower bare film, so it may not be the lowest. A lower one would have a higher work, and could have another line-up and dipole.", "The comparison with measurements had each search's own bare slabs and joined cell, so it doesn't test a work that is found this way."]}, "run_times": ["structure search with the learned potential PET-MAD and D3 (264 atoms): 859 s on 16 vCPUs (Intel Xeon).", "r²SCAN+rVV10 potentials and edges of a bulk crystal in our DFT code, 2 runs (6 to 12 atoms): 5 to 6 s each on 16 vCPUs (AMD EPYC).", "HSE06 band edges of a bulk crystal in our DFT code, 2 runs (6 to 12 atoms): 8 to 9 s each on 16 vCPUs (AMD EPYC).", "r²SCAN+rVV10 relaxation of a slab in our DFT code, 5 runs (120 to 264 atoms): 102 to 368 s each on 16 vCPUs (AMD EPYC, Intel Xeon).", "r²SCAN+rVV10 single point of a slab in our DFT code, 2 runs (264 atoms): 253 to 315 s each on 60 vCPUs (AMD EPYC).", "r²SCAN+rVV10 single point of a slab in our DFT code, 3 runs (120 to 144 atoms): 94 to 175 s each on 16 vCPUs (AMD EPYC, Intel Xeon).", "r²SCAN+rVV10 relaxation of the film that starts from the table's slab in our DFT code (120 atoms): 143 s on 16 vCPUs (Intel Xeon).", "r²SCAN+rVV10 single point of the film that starts from the table's slab in our DFT code (120 atoms): 310 s on 16 vCPUs (Intel Xeon).", "HSE06 band edges of ZrSiO₄, at listed points and over the zone, in our DFT code (12 atoms): 19 s on 16 vCPUs (AMD EPYC).", "HSE06 band edges of SiO₂, at listed points and over the zone, in our DFT code (6 atoms): 9 s on 16 vCPUs (AMD EPYC)."]}